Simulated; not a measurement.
{"formula": "Rb3Ru2O6", "space_group": "R3", "property": "Bader charges", "method": {"name": "r²SCAN, with Bader's analysis of the density", "program": "our DFT code", "known_error": "In our tests on over 100 crystals, our DFT code's and VASP's mean charges of an element differed by 0.01 e in the median, and by about 0.3 e at most, in perchlorates, where our DFT code's match a calculation with all the electrons."}, "notes": ["Sites are numbered by element in the order of the structure's list, and are given only where an element's atoms differ by 0.05 e or more.", "A Bader charge is not an oxidation state: in a salt it's usually smaller, and in an alloy it also counts how the atoms share the space.", "Our own script averages the atoms' charges, and gives any maximum of the density on a bond between two like atoms of a non-metal or metalloid to those atoms.", "The remaining notes are on the crystal's structure and ground state.", "r²SCAN can choose the wrong magnetic order, or give one to a crystal that really has none."], "caution": "The crystal's structure or ground state is in some doubt; see the notes after the results.", "values": {"mean_charges_e": {"Rb": 0.87, "Ru": 1.83, "O": -1.04}, "charges_of_unlike_sites_e": {"Ru1": 1.92, "Ru2": 1.73, "Ru3": 1.76, "Ru4": 1.9}, "mean_basin_volumes_Å3": {"Rb": 25.8, "Ru": 10.8, "O": 15.2}}, "structure": {"cell": {"a": 11.309, "c": 10.368}, "sites": [["Rb", "9b", 0.0247, 0.3964, 0], ["Rb", "9b", 0.0647, 0.7039, 0.6761], ["Ru", "3a", 0, 0, 0.1721], ["Ru", "3a", 0, 0, 0.4106], ["Ru", "3a", 0, 0, 0.6715], ["Ru", "3a", 0, 0, 0.9095], ["O", "9b", 0.021, 0.1381, 0.0416], ["O", "9b", 0.0321, 0.1404, 0.5408], ["O", "9b", 0.1481, 0.1246, 0.2853], ["O", "9b", 0.1521, 0.1136, 0.7957]], "relaxed_in": "r²SCAN", "starting_structure": "a guess, made by putting other elements into another crystal's structure, and relaxing or resizing it with learned potentials"}, "ground_state": {"method": "r²SCAN", "program": "our DFT code", "energy_above_hull_meV_per_atom": 0, "magnetic_order": "antiferromagnetic"}, "notes_on_the_results": {"notes": ["The remaining notes are on the crystal's structure and ground state.", "Without a U, the gap in r²SCAN of a compound with moments on an open d shell can be several times too narrow.", "The ground state leaves out spin–orbit coupling, which is strong on Ru, and can change or remove the moments, and with them the order and any gap."]}, "run_times": {"this_property": ["Our DFT code, r²SCAN single point with Bader charges (44 atoms, 4×4×4 k-mesh, spin-polarised): 1.8 min on 16 vCPUs (Intel Xeon)."]}}